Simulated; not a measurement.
{"formula": "BaSi2As2", "space_group": "P4_2mc", "property": "band gap", "method": {"name": "HSE06, without phonons or spin–orbit coupling, but for the values that name the coupling", "program": "dft"}, "structure": {"cell": {"a": 7.672, "c": 8.476}, "sites": [["Ba", "2a", 0, 0, 0], ["Ba", "2c", 0, 0.5, 0.026], ["Si", "4e", 0.163, 0.5, 0.6036], ["Si", "4e", 0.3374, 0.5, 0.3701], ["As", "8f", 0.2339, 0.2526, 0.755]], "relaxed_in": "r²SCAN+rVV10", "starting_structure": "a guess, made by putting other elements into another crystal's structure, and relaxing or resizing it with learned potentials"}, "values": {"band_gap_eV": 0.8, "gap_type": "indirect", "valence_top_at": "Γ", "conduction_bottom_at": "R", "least_direct_gap_eV": 0.91, "least_direct_gap_at": "Γ", "band_gap_with_spin_orbit_eV": 0.81}, "ground_state": {"method": "r²SCAN+rVV10", "program": "dft", "energy_above_hull_meV_per_atom": 1, "band_gap_eV": 0.49, "magnetic_order": "none"}, "notes_on_the_results": {"notes": ["The gap with spin–orbit coupling is HSE06's, plus the 0.01 eV that the coupling adds to the gap in r²SCAN on this structure."], "on_the_method": {"known_error": "In our tests on 27 semiconductors to which it gave under 1 eV, HSE06 missed the measured gap by 0.2 eV on average."}}, "run_times": {"this_property": ["HSE06 single point with band energies (20 atoms, 32 k-points, bands at 1 k-point): 45 s on 16 vCPUs (AMD EPYC).", "r²SCAN single point, 2 runs (20 atoms): 17 s (3×3×3 k-mesh) and 33 s (5×5×5 k-mesh) on 4 vCPUs (AMD EPYC).", "r²SCAN single point with band energies, 2 runs (20 atoms, 48 k-points): 17 s (bands at 17 k-points) and 26 s (bands at 54 k-points) on 16 vCPUs (AMD EPYC).", "r²SCAN single point with band energies (20 atoms, 48 k-points, bands at 10 k-points): 28 s on 4 vCPUs (AMD EPYC).", "r²SCAN+SOC single point with band energies (20 atoms, 36 k-points, with a search for the band edges over many further k-points): 1.7 min on 16 vCPUs (AMD EPYC).", "Together these used 56 vCPU-minutes.", "Of these, the runs added for a study of the band edges with spin–orbit coupling (methods run: r²SCAN, r²SCAN+SOC) used 44 vCPU-minutes.", "A calculation may also rest on runs that weren't added for it."]}}